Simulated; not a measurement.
{"formula": "Sr2Mo3As3", "space_group": "P-6m2", "property": "plasma frequency and Fermi velocity", "method": {"name": "r²SCAN", "program": "The DFT code and BoltzTraP2 26.3.1", "known_error": "In our tests on 28 metals, its plasma frequencies missed the measured ones by 13% in the median and were mostly too high, most of all in the magnets Fe and FeSn, at 1.7 and 2.6 times the measured."}, "notes": ["BoltzTraP2 interpolated the bands from 2250 irreducible k-points. The sums over the Fermi surface are at 300 K, without spin–orbit coupling. The plasma frequency is Drude's, unscreened. All electrons are taken to have one mean free path λ, which isn't calculated. Correlations that make electrons heavier are left out."], "structure": {"cell": {"a": 9.675, "c": 4.468}, "sites": [["Sr", "1a", 0, 0, 0], ["Sr", "3k", 0.2026, 0.7974, 0.5], ["Mo", "3j", 0.7593, 0.2407, 0], ["Mo", "3k", 0.5755, 0.4245, 0.5], ["As", "3j", 0.4802, 0.5198, 0], ["As", "3k", 0.8536, 0.1464, 0.5]], "relaxed_in": "r²SCAN", "starting_structure": "a guess, made by putting other elements into another crystal's structure, and relaxing or resizing it with learned potentials"}, "values": {"plasma_frequency_eV": 1.8, "rms_fermi_velocity_1e5_m_per_s": 4.92, "resistivity_times_mean_free_path_1e-16_ohm_m2": 80.5, "lowest_plasma_frequency_eV": 0.91, "highest_plasma_frequency_eV": 2.83, "resistivity_times_mean_free_path_along_best_axis_1e-16_ohm_m2": 35.5, "resistivity_times_mean_free_path_along_worst_axis_1e-16_ohm_m2": 220}, "ground_state": {"method": "r²SCAN", "program": "dft", "energy_above_hull_meV_per_atom": 0, "magnetic_order": "none"}, "notes_on_the_results": {"notes": ["The plasma frequency is 0.91 eV in the ab plane and 2.83 along c, with a root mean square of 1.80. On their own k-mesh, these sums have 0.12 states per eV and atom at the Fermi level.", "The resistivity times λ is 220 × 10⁻¹⁶ Ω m² in the ab plane and 35.5 along c, with a harmonic mean of 80.5."]}, "run_times": {"this_property": ["r²SCAN single point with band energies, 12 runs (16 atoms, 144 k-points): from 12 s (bands at 30 k-points) to 2.2 min (bands at 1,125 k-points) on 16 vCPUs, summing to 13 min.", "BoltzTraP2, band interpolation and Boltzmann transport, 6 runs (16 atoms): from 2 s (4 bands, 30 irreducible k-points) to 41 s (5 bands, 2,250 irreducible k-points) on 4 vCPUs (AMD EPYC), summing to 57 s.", "Together these used 3.5 vCPU-hours."]}}